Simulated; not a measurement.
{"material": "Fm-3m K₂Te(111) on I4/mmm Ba₂ZrS₄(001)", "family": "junctions of semiconductors and insulators", "design": {"substrate": "Ba2ZrS4", "film": "K2Te", "fit": 1}, "method": "One abrupt interface between two stoichiometric slabs in vacuum, at 0 K, with the film strained to the substrate. Indices are on the axes of each space group's standard setting. Each crystal was relaxed beforehand in r²SCAN+rVV10 in VASP. The learned potential PET-MAD ranked its faces and endings, and with D3 chose the arrangement, and but for magnetic metals and some other magnets set the film's thinning and inner displacements and each slab's far face, which DFT holds as they are. r²SCAN+rVV10 in our DFT code (PAW, 480 eV, dipole correction) relaxed up to 6 Å on each side of the interface, and the same atoms of each slab alone, for up to three pairs of endings. The values are those of the pair with the highest work of separation less the cost of its two cuts, which is the potential's less what the bare slabs gain in DFT. Band edges are those of the unstrained bulk crystals in HSE06, plus any spin–orbit shift from r²SCAN in VASP, lined up by the atoms' potentials in each slab's middle, and followed to the interface along any field there.", "check_against_measurements": {"summary": "The valence offsets were compared with published measurements on 103 pairs, whatever face was measured, and the conduction offsets on 40, many of them derived from measured gaps. They were 0.91 and 0.93 eV off (root mean square). Half of the valence offsets were within 0.38 eV, but 19 missed by over 1 eV, and the worst by 3.9 eV. Sorted afterwards, those with a face that is said to be made neutral by a partly filled plane, or with a warning of a field, did no better than predicting no change, and those with a gap of over 6 eV were about 1.2 eV off. The work and the dipole are unchecked. About a fifth of the library was added after this comparison: most of its magnets, ordered alloys and semimetals, every crystal of over 24 atoms, and those with Pr, Nd or a noble gas.", "properties": {"valence offset": {"bar": "missed, with a mean error in a change of 0.92 eV, against a bar of 0.35 and 1.76 for predicting no change", "least_change_taken_as_resolved": "0.95 eV"}, "conduction offset": {"bar": "missed, with a mean error in a change of 0.70 eV, against a bar of 0.35 and 1.42 for predicting no change", "least_change_taken_as_resolved": "0.95 eV"}}}, "known_limit": "Our DFT code often warns that a k-mesh, which is shifted off Γ, lacks the crystal's symmetry. For 107 bulk crystals with that warning, the HSE06 gaps were within 0.1 eV of VASP's. Its effect on the slabs is untested.", "warnings": ["Nothing tests how far the two crystals would react in time, or whether this interface could be grown. Other faces, endings or oxygen contents can give very different values."], "substrate": {"formula": "Ba2ZrS4", "space_group": "I4/mmm", "lattice_lengths_A": [4.958, 4.958, 15.764], "face": "(001)", "cells_in_the_ending": 1, "outer_planes_before_relaxing": "S, Ba at 0.3 Å, ZrS₂ at 2.6 Å", "on_the_relaxed_bare_face": "each element's outermost atom lies at a depth of 0.0 Å for S, 0.4 Å for Ba and 2.5 Å for Zr", "hse06_gap_eV": 1.36, "r2scan_rvv10_gap_without_spin_orbit_coupling_eV": 0.9, "spin_orbit_coupling_included": true, "bare_ionisation_energy_eV": 4.93, "bare_electron_affinity_eV": 3.56}, "film": {"formula": "K2Te", "space_group": "Fm-3m", "lattice_lengths_A": [8.131, 8.131, 8.131], "face": "(111)", "cells_in_the_ending": 1, "outer_planes_before_relaxing": "K, Te at 1.2 Å, K at 2.3 Å", "on_the_relaxed_bare_face": "each element's outermost atom lies at a depth of 0.0 Å for K and 1.0 Å for Te", "note": "The lattice lengths are the unstrained crystal's, and the bare levels the strained film's.", "hse06_gap_eV": 2.78, "r2scan_rvv10_gap_without_spin_orbit_coupling_eV": 2.53, "spin_orbit_coupling_included": true, "bare_ionisation_energy_eV": 3.96, "bare_electron_affinity_eV": 1.18}, "fit": "5 cells of K₂Te(111) on 6 of Ba₂ZrS₄(001), with [1-21] along [010], in 147.5 Å² and 186 atoms; the film is strained by +3.5% and −0.4% in the plane and −1.1% along its normal", "values": {"valence_offset_eV": 0.0, "conduction_offset_eV": 1.42, "work_of_separation_J_per_m2": 0.39, "shortest_distance_across_A": 2.97, "interface_dipole_eV": -0.97, "alignment": "between types I and II, as the two valence edges are nearly level"}, "standard_errors": {}, "definitions": {"valence_offset_eV": "The film's valence edge less the substrate's.", "conduction_offset_eV": "The film's conduction edge less the substrate's.", "work_of_separation_J_per_m2": "The energy to part the interface into two relaxed slabs, with the film still strained.", "shortest_distance_across_A": "The shortest distance between an atom of the substrate and one of the film.", "interface_dipole_eV": "How far joining raises the film's levels against the substrate's, from where a common vacuum level puts them."}, "search": ["the learned potential PET-MAD, with D3's dispersion, relaxed 32 placings, and has a work of separation of 0.40 J/m² for this one", "Ba₂ZrS₄ ends, before relaxing and in one cell of its face, in S, Ba at 0.3 Å, ZrS₂ at 2.6 Å", "K₂Te ends, before relaxing and in one cell of its face, in K, Te at 1.2 Å, K at 2.3 Å"], "other_endings": [], "bonding": "shortest distance across 2.97 Å (K–S, the film's atom first); contacts within 1.17 times their covalent radii and 0.7 Å of both atoms' shortest: K–S 4.1 per nm² at 2.97–3.31 Å, K–Ba 0.7 per nm² at 3.63 Å, Te–Ba 3.4 per nm² at 3.78–4.09 Å", "structure": {"cell_A": [[-9.917, 0.0, 0.0], [-4.958, -14.875, 0.0], [0.0, 0.0, 53.76]], "symbols": "S Ba Zr S S Ba S S Ba Zr S S Ba S S Ba Zr S S Ba S S Ba Zr S S Ba S S Ba Zr S S Ba S S Ba Zr S S Ba S S Ba Zr S S Ba S S Ba Zr S S Ba S S Ba Zr S S Ba S S Ba Zr S S Ba S S Ba Zr S S Ba S S Ba Zr S S Ba S S Ba Zr S S Ba S S Ba Zr S S Ba S S Ba Zr S S Ba S S Ba Zr S S Ba S S Ba Zr S S Ba S S Ba Zr S S Ba S K Te K K Te K K Te K K Te K K Te K K Te K K Te K K Te K K Te K K Te K K Te K K Te K K Te K K Te K K Te K K Te K K Te K K Te K K Te K K Te K", "substrate_atoms": 126, "positions_from_the_learned_potential_A": [[-4.96, -4.96, 7.21], [-7.43, -7.44, 7.64], [-4.96, -4.96, 9.75], [-7.44, -4.96, 9.78], [-4.95, -7.44, 9.78], [-7.44, -7.44, 12.02], [-9.92, -9.92, 12.36], [-7.44, -7.44, 15.08], [-9.92, -9.92, 15.43], [-7.44, -7.44, 17.66], [-4.96, -7.44, 17.66], [-7.44, -4.96, 17.66], [-4.96, -4.96, 19.9], [-7.44, -7.44, 20.24], [-4.96, -4.96, 22.97], [-7.44, -7.44, 23.31], [-9.92, -9.94, 25.58], [-7.42, -9.94, 25.47], [-9.87, -7.45, 25.68], [-7.34, -7.75, 27.78], [-9.84, -10.17, 28.12], [-4.96, -0.01, 7.21], [-7.43, -2.48, 7.64], [-4.96, -0.0, 9.75], [-7.44, -0.0, 9.78], [-4.95, -2.48, 9.78], [-7.44, -2.48, 12.02], [-9.92, -4.96, 12.36], [-7.44, -2.48, 15.08], [-9.92, -4.96, 15.43], [-7.44, -2.48, 17.66], [-4.96, -2.48, 17.66], [-7.44, -0.0, 17.66], [-4.96, -0.0, 19.9], [-7.44, -2.48, 20.24], [-4.96, -0.0, 22.97], [-7.44, -2.48, 23.31], [-9.94, -4.98, 25.56], [-7.46, -4.94, 25.53], [-9.94, -2.48, 25.57], [-7.52, -2.73, 27.84], [-10.0, -4.89, 28.13], [-9.92, -4.96, 7.21], [-12.39, -7.44, 7.64], [-9.91, -4.96, 9.75], [-2.48, -4.96, 9.78], [-9.91, -7.44, 9.78], [-2.48, -7.44, 12.02], [-4.96, -9.92, 12.36], [-2.48, -7.44, 15.08], [-4.96, -9.92, 15.43], [-2.48, -7.44, 17.66], [-9.92, -7.44, 17.66], [-2.48, -4.96, 17.66], [-9.92, -4.96, 19.9], [-12.4, -7.44, 20.24], [-9.92, -4.96, 22.97], [-12.4, -7.44, 23.31], [-4.92, -9.91, 25.5], [-12.39, -9.84, 25.61], [-4.98, -7.44, 25.56], [-2.56, -7.19, 27.84], [-5.01, -10.0, 28.06], [-0.01, -0.01, 7.21], [-2.47, -2.48, 7.64], [-9.91, -0.0, 9.75], [-2.48, -0.0, 9.78], [-9.91, -2.48, 9.78], [-2.48, -2.48, 12.02], [-4.96, -4.96, 12.36], [-2.48, -2.48, 15.08], [-4.96, -4.96, 15.43], [-2.48, -2.48, 17.66], [-9.92, -2.48, 17.66], [-2.48, -0.0, 17.66], [-0.0, -0.0, 19.9], [-2.48, -2.48, 20.24], [-0.0, -0.0, 22.97], [-2.48, -2.48, 23.31], [-4.98, -4.94, 25.55], [-2.5, -4.97, 25.54], [-4.91, -2.47, 25.69], [-2.39, -2.12, 27.8], [-5.08, -5.06, 28.13], [-4.96, -9.92, 7.21], [-7.43, -12.4, 7.64], [-4.96, -9.92, 9.75], [-7.44, -9.92, 9.78], [-4.95, -12.4, 9.78], [-7.44, -12.4, 12.02], [-9.92, -14.88, 12.36], [-7.44, -12.4, 15.08], [-9.92, -14.88, 15.43], [-7.44, -12.4, 17.66], [-4.96, -12.4, 17.66], [-7.44, -9.92, 17.66], [-4.96, -9.92, 19.9], [-7.44, -12.4, 20.24], [-4.96, -9.92, 22.97], [-7.44, -12.4, 23.31], [-9.92, -14.86, 25.58], [-7.42, -14.85, 25.46], [-9.95, -12.4, 25.42], [-7.34, -12.39, 27.53], [-9.82, -14.63, 28.11], [-9.92, -9.92, 7.21], [-12.39, -12.4, 7.64], [-9.91, -9.92, 9.75], [-12.4, -9.92, 9.78], [-9.91, -12.4, 9.78], [-12.4, -12.4, 12.02], [-14.88, -14.88, 12.36], [-12.4, -12.4, 15.08], [-14.88, -14.88, 15.43], [-12.4, -12.4, 17.66], [-9.92, -12.4, 17.66], [-12.4, -9.92, 17.66], [-9.92, -9.92, 19.9], [-12.4, -12.4, 20.24], [-9.92, -9.92, 22.97], [-12.4, -12.4, 23.31], [-9.88, -0.01, 25.5], [-7.43, -0.08, 25.62], [-4.89, -12.4, 25.47], [-12.44, -12.39, 27.78], [-5.01, -14.78, 28.06], [-10.97, -3.48, 46.55], [-7.65, -3.49, 45.49], [-9.27, -6.45, 44.31], [-7.67, -3.49, 41.96], [-9.31, -6.46, 40.82], [-10.94, -3.49, 39.68], [-9.33, -6.46, 37.32], [-10.96, -3.49, 36.18], [-7.63, -3.49, 35.04], [-11.0, -3.51, 32.7], [-7.67, -3.33, 31.59], [-9.37, -6.23, 30.8], [-6.01, -6.46, 46.55], [-2.69, -6.46, 45.49], [-4.31, -9.43, 44.31], [-2.71, -6.46, 41.96], [-4.35, -9.44, 40.82], [-5.98, -6.46, 39.68], [-4.37, -9.44, 37.32], [-6.0, -6.46, 36.18], [-2.67, -6.46, 35.04], [-6.04, -6.44, 32.7], [-2.71, -6.6, 31.59], [-4.4, -9.53, 30.92], [-6.01, -12.41, 46.55], [-12.6, -12.41, 45.49], [-9.27, -0.5, 44.31], [-12.63, -12.41, 41.96], [-9.31, -0.51, 40.82], [-5.98, -12.41, 39.68], [-9.33, -0.51, 37.32], [-6.0, -12.41, 36.18], [-12.59, -12.41, 35.04], [-6.16, -12.4, 32.67], [-12.65, -12.41, 31.59], [-9.36, -0.41, 30.92], [-10.97, -9.43, 46.55], [-7.65, -9.44, 45.49], [-9.27, -12.4, 44.31], [-7.67, -9.44, 41.96], [-9.31, -12.41, 40.82], [-10.94, -9.44, 39.68], [-9.33, -12.41, 37.32], [-10.96, -9.44, 36.18], [-7.63, -9.44, 35.04], [-10.93, -9.46, 32.63], [-7.68, -9.27, 31.59], [-9.46, -12.39, 30.52], [-6.01, -0.51, 46.55], [-2.69, -0.51, 45.49], [-4.31, -3.48, 44.31], [-2.71, -0.51, 41.96], [-4.35, -3.49, 40.82], [-5.98, -0.51, 39.68], [-4.37, -3.49, 37.32], [-6.0, -0.51, 36.18], [-2.67, -0.51, 35.04], [-5.97, -0.48, 32.62], [-2.72, -0.67, 31.59], [-4.42, -3.72, 30.79]], "relaxed_positions_A": [[-4.96, -4.96, 7.21], [-7.43, -7.44, 7.64], [-4.96, -4.96, 9.75], [-7.44, -4.96, 9.78], [-4.95, -7.44, 9.78], [-7.44, -7.44, 12.02], [-9.92, -9.92, 12.36], [-7.44, -7.44, 15.08], [-9.92, -9.92, 15.43], [-7.44, -7.44, 17.66], [-4.96, -7.44, 17.66], [-7.44, -4.96, 17.66], [-4.96, -4.96, 19.9], [-7.44, -7.44, 20.24], [-4.96, -4.96, 22.97], [-7.44, -7.44, 23.31], [-9.92, -9.94, 25.61], [-7.42, -9.95, 25.49], [-9.86, -7.45, 25.66], [-7.33, -7.74, 27.81], [-9.85, -10.14, 28.13], [-4.96, -0.01, 7.21], [-7.43, -2.48, 7.64], [-4.96, -0.0, 9.75], [-7.44, -0.0, 9.78], [-4.95, -2.48, 9.78], [-7.44, -2.48, 12.02], [-9.92, -4.96, 12.36], [-7.44, -2.48, 15.08], [-9.92, -4.96, 15.43], [-7.44, -2.48, 17.66], [-4.96, -2.48, 17.66], [-7.44, 0.0, 17.66], [-4.96, 0.0, 19.9], [-7.44, -2.48, 20.24], [-4.96, 0.0, 22.97], [-7.44, -2.48, 23.31], [-9.94, -4.98, 25.57], [-7.46, -4.93, 25.53], [-9.95, -2.48, 25.57], [-7.51, -2.72, 27.85], [-10.01, -4.88, 28.13], [-9.92, -4.96, 7.21], [-12.39, -7.44, 7.64], [-9.91, -4.96, 9.75], [-2.48, -4.96, 9.78], [-9.91, -7.44, 9.78], [-2.48, -7.44, 12.02], [-4.96, -9.92, 12.36], [-2.48, -7.44, 15.08], [-4.96, -9.92, 15.43], [-2.48, -7.44, 17.66], [-9.92, -7.44, 17.66], [-2.48, -4.96, 17.66], [-9.92, -4.96, 19.9], [-12.4, -7.44, 20.24], [-9.92, -4.96, 22.97], [-12.4, -7.44, 23.31], [-4.92, -9.91, 25.51], [-12.38, -9.85, 25.59], [-4.99, -7.43, 25.55], [-2.55, -7.21, 27.85], [-4.99, -9.98, 28.07], [-0.01, -0.01, 7.21], [-2.47, -2.48, 7.64], [-9.91, -0.0, 9.75], [-2.48, -0.0, 9.78], [-9.91, -2.48, 9.78], [-2.48, -2.48, 12.02], [-4.96, -4.96, 12.36], [-2.48, -2.48, 15.08], [-4.96, -4.96, 15.43], [-2.48, -2.48, 17.66], [-9.92, -2.48, 17.66], [-2.48, 0.0, 17.66], [0.0, 0.0, 19.9], [-2.48, -2.48, 20.24], [0.0, 0.0, 22.97], [-2.48, -2.48, 23.31], [-4.98, -4.94, 25.57], [-2.5, -4.99, 25.54], [-4.9, -2.47, 25.68], [-2.38, -2.13, 27.83], [-5.07, -5.06, 28.13], [-4.96, -9.92, 7.21], [-7.43, -12.4, 7.64], [-4.96, -9.92, 9.75], [-7.44, -9.92, 9.78], [-4.95, -12.4, 9.78], [-7.44, -12.4, 12.02], [-9.92, -14.88, 12.36], [-7.44, -12.4, 15.08], [-9.92, -14.88, 15.43], [-7.44, -12.4, 17.66], [-4.96, -12.4, 17.66], [-7.44, -9.92, 17.66], [-4.96, -9.92, 19.9], [-7.44, -12.4, 20.24], [-4.96, -9.92, 22.97], [-7.44, -12.4, 23.31], [-9.92, -14.85, 25.61], [-7.42, -14.84, 25.49], [-9.95, -12.4, 25.44], [-7.32, -12.39, 27.58], [-9.84, -14.65, 28.13], [-9.92, -9.92, 7.21], [-12.39, -12.4, 7.64], [-9.91, -9.92, 9.75], [-12.4, -9.92, 9.78], [-9.91, -12.4, 9.78], [-12.4, -12.4, 12.02], [-14.88, -14.88, 12.36], [-12.4, -12.4, 15.08], [-14.88, -14.88, 15.43], [-12.4, -12.4, 17.66], [-9.92, -12.4, 17.66], [-12.4, -9.92, 17.66], [-9.92, -9.92, 19.9], [-12.4, -12.4, 20.24], [-9.92, -9.92, 22.97], [-12.4, -12.4, 23.31], [-9.88, -0.01, 25.51], [-7.43, -0.07, 25.6], [-4.89, -12.4, 25.49], [-12.44, -12.39, 27.81], [-5.0, -14.8, 28.08], [-10.97, -3.48, 46.57], [-7.65, -3.48, 45.51], [-9.28, -6.45, 44.33], [-7.68, -3.48, 41.99], [-9.31, -6.46, 40.84], [-10.94, -3.48, 39.7], [-9.33, -6.46, 37.34], [-10.96, -3.48, 36.2], [-7.64, -3.48, 35.06], [-11.01, -3.51, 32.71], [-7.67, -3.35, 31.58], [-9.37, -6.25, 30.8], [-6.01, -6.46, 46.57], [-2.69, -6.46, 45.51], [-4.32, -9.42, 44.33], [-2.72, -6.46, 41.99], [-4.35, -9.43, 40.84], [-5.98, -6.46, 39.7], [-4.37, -9.43, 37.34], [-6.0, -6.46, 36.2], [-2.68, -6.46, 35.06], [-6.05, -6.43, 32.72], [-2.71, -6.58, 31.58], [-4.39, -9.52, 30.94], [-6.01, -12.41, 46.57], [-12.61, -12.41, 45.51], [-9.28, -0.5, 44.33], [-12.63, -12.41, 41.99], [-9.31, -0.51, 40.84], [-5.98, -12.41, 39.7], [-9.33, -0.51, 37.34], [-6.0, -12.41, 36.2], [-12.6, -12.41, 35.06], [-6.14, -12.41, 32.69], [-12.64, -12.4, 31.59], [-9.35, -0.42, 30.94], [-10.97, -9.43, 46.57], [-7.65, -9.43, 45.51], [-9.28, -12.4, 44.33], [-7.68, -9.43, 41.99], [-9.31, -12.41, 40.84], [-10.94, -9.43, 39.7], [-9.33, -12.41, 37.34], [-10.96, -9.43, 36.2], [-7.64, -9.43, 35.06], [-10.94, -9.46, 32.66], [-7.68, -9.29, 31.57], [-9.45, -12.4, 30.52], [-6.01, -0.51, 46.57], [-2.69, -0.51, 45.51], [-4.32, -3.47, 44.33], [-2.72, -0.51, 41.99], [-4.35, -3.48, 40.84], [-5.98, -0.51, 39.7], [-4.37, -3.48, 37.34], [-6.0, -0.51, 36.2], [-2.68, -0.51, 35.06], [-5.98, -0.47, 32.66], [-2.72, -0.65, 31.56], [-4.41, -3.7, 30.79]], "largest_force_eV_per_A": 0.058}, "run_times": ["structure search with the learned potential PET-MAD and D3 (186 atoms): 179 s on 16 vCPUs (AMD EPYC).", "r²SCAN+rVV10 potentials and edges of a bulk crystal in our DFT code, 2 runs (3 to 7 atoms): 7 s each on 16 vCPUs (AMD EPYC).", "HSE06 band edges of a bulk crystal in our DFT code, 2 runs (3 to 7 atoms): 6 to 10 s each on 16 vCPUs (AMD EPYC).", "r²SCAN+rVV10 relaxation of a slab in our DFT code, 3 runs (60 to 186 atoms): 57 to 505 s each on 16 vCPUs (Intel Xeon).", "r²SCAN+rVV10 single point of a slab in our DFT code, 3 runs (60 to 186 atoms): 72 to 296 s each on 16 vCPUs (Intel Xeon)."]}